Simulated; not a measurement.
{"series": "Thermal ALD from Ni(CH2CHCH2)2 and Al(CH3)3 and then H2", "what_changes": "the film or its face", "about": "These values are gathered from the members' own records, and the series may have further members that aren't given here. A pair of members is compared in the methods that have both. The methods disagree on it if two put it in opposite orders, each by more than any stated margin, and it's otherwise too close to tell if one is within that margin. Signs are counted likewise. A percentage is null where the mean size is within the margin. Agreement between methods doesn't show that they're right.", "quantities": [{"quantity": "the lowest temperature at which the precursor by itself goes on depositing its metal, or a carbide, nitride, oxide or phosphide of it, in K", "methods_and_checks": ["Our own mean-field simulations of thermal ALD on one face of the film, every 25 °C from 50 to 650 °C, with rate constants from plane-wave DFT: rev-vdW-DF2's structures and vibrations, and each functional's single points. Doses are 10 Pa of the precursor for 2 s and 100 Pa of each co-reactant for 10 s. optB88-vdW is close kin to rev-vdW-DF2, and RPBE has no dispersion, which can give a molecule a false barrier to landing. The model has only the film's own surface and buries free carbon only where a quantity says so, so it can miss the decomposition that ends a real window. It assumes that by-products never return, so that an uphill cycle can run, that a dose of Si or B limits itself, and that just one layer of a compound film can react in a cycle, and mixes freely. It also assumes that H and a co-reactant's own species don't crowd the precursor's, though in DFT's layers they do. Many windows rest on that, so a note gives rev-vdW-DF2's value with shared crowding where it differs. Each cycle has its own list of steps, whose choice can change a carbon-bearing precursor's growth hundreds of times, and decide whether there is any. A full layer can jam, since a step's products need their whole size in it, which can give a false lack of growth. Growth can be very sensitive to those sizes: making one residue 7% smaller cut one cycle's a hundredfold, and giving fragments that differ only in H their own sizes, in place of one, moved some onsets by over 200 K, in several functionals alike. Growth counts as the film's where it's near its composition, the precursor doesn't go on depositing with its residues, and no one foreign solid stays favoured, with over one atom a nm² of its foreign elements on the face, through all the doses (in unlimited growth, the precursor's) of the last cycle, or of most of the last ones where they swing. One usually is after some dose, so a real film may be impure. Growth doesn't count as self-limited where a longer dose of the precursor, or of a co-reactant with Al or Zn, was found to raise the deposit steeply, to several layers. All four functionals put every checked deposition from a halide, a carbonyl or RuO4 too far uphill, by about half of its enthalpy's mean size, so a lack of growth, or etching, may be false even where they agree. This model missed our pass mark against published processes (70% of each outcome right, and temperatures within 50 K, better than guessing their median and 75% in order). So did an earlier version, whose cases guided its changes. It ran at its own doses, on flat faces, and is fitted to no case, but wasn't built blind to any. Growth counted, self-limited or not, at any temperature that the paper tried, unless one foreign solid stayed favoured. The figures are rev-vdW-DF2's. Its new cases are too few for a pass. Of 6 processes that grew the metal, it grew it in 3, but all of those are just old cases with one more dose. In 6 that grew an oxide or a nitride, it grew no metal, but nothing else either. For 7 precursors, its temperatures of decomposition were a mean 219 K from the published ones (42% of the absolute temperature; +162 K with its sign), or 120 K (23%; +40 K) if their carbon can become graphite, against 85 K for guessing their median. Many of the published ones are only upper bounds, and one is disputed. On the old cases, which are no test of the changes, it grew the metal in 19 of the 24 that did (RPBE in 4, and rev-vdW-DF2 in 2 if every adsorbate crowds every other), and wrongly in 3 of the 11 that didn't. It was off by 78 K (16%; +58 K) in 18 lowest reported temperatures of growth, against 47 K for guessing, and by 267 K (50%; +255 K) in 8 of decomposition, or 126 K (24%; +37 K) with graphite, against 86 K. Temperatures outside 50 to 650 °C count as those ends, and without graphite 9 of the 15 precursors didn't decompose below 650 °C. Most of the processes that grew the metal burn the ligands of Ru, Rh or Ir, and none confirms the model's growth from a chloride, or of a silicide or an aluminide. The model also missed our pass mark on published processes for Co, Cu, Ni, Pt, W and four nitrides, with no silicide or aluminide among them. They were listed beforehand, but the model was then changed after runs on closely related cycles, and a few weren't calculated. In rev-vdW-DF2 it grew the metal in 13 of 15 that did (7 if every adsorbate crowds every other, and 4 in RPBE), though two of those were only a Cu precursor's own decomposition. The count stayed at 13 until more of nitrogen's steps were added, which made it 14, but that came after these results had been seen, so the gain is no test. It grew the metal in just 2 of 12 more that had been set aside as poorer tests. It grew a conducting nitride in 2 of 10 that did, and only from 450 °C. Of 28 that gave an oxide, another nitride or nothing, it wrongly grew the conductor in 11 (4 with that crowding), and nothing in 14. With O₂ or O₃ as the only co-reactant, all 12 processes of Co, Cu, Ni and W really gave oxides, but it gave the metal in 7. It was off by a mean 122 K (23% of the absolute temperature; +89 K with its sign) in 11 lowest reported temperatures of growth, most of all on the nitrides, against 79 K for guessing their median. In 11 temperatures of decomposition, many only bounds and none on Cu or Ni, it was off by 264 K (51%; +264 K), or 135 K (26%; +84 K) with graphite, against 66 K. Those figures count as 650 °C the 2 that didn't grow below that, and the 7 that didn't decompose (1 with graphite)."], "members": [{"member": "NiAl(100)", "note": "With shared crowding, 823 K. Any metal from the precursor by itself grows at this compound face's rates, though it would soon cover the face, so such growth may be false. The precursor's carbon has no sink in the model's main runs, so any that stays shuts the face, and limits the growth by assumption. A lack of deposition by the precursor alone, or a window's upper end, is therefore no sign that it's stable. In the other limit, if its carbon can also become graphite with no barrier, which may be too easy, the precursor alone first goes on depositing at 575 °C in rev-vdW-DF2. Only bare C atoms and chains become graphite, so any other fragments can jam the face, and delay that by over 100 K.", "rev-vdW-DF2": 848.0, "r²SCAN+rVV10": 923.0, "optB88-vdW": 848.0, "RPBE": 873.0}, {"member": "NiAl(110)", "note": "No temperature can be given in r²SCAN+rVV10 and RPBE. With shared crowding, 498 K. Any metal from the precursor by itself grows at this compound face's rates, though it would soon cover the face, so such growth may be false. The precursor's carbon has no sink in the model's main runs, so any that stays shuts the face, and limits the growth by assumption. A lack of deposition by the precursor alone, or a window's upper end, is therefore no sign that it's stable. In the other limit, if its carbon can also become graphite with no barrier, which may be too easy, the precursor alone first goes on depositing at 150 °C in rev-vdW-DF2. Only bare C atoms and chains become graphite, so any other fragments can jam the face, and delay that by over 100 K.", "rev-vdW-DF2": 548.0, "optB88-vdW": 548.0}, {"member": "Ni₂Al₃(10-11)", "note": "With shared crowding, 648 K. Any metal from the precursor by itself grows at this compound face's rates, though it would soon cover the face, so such growth may be false. As the precursor lands, a ligand already lets go of much of its hold on the metal, so its binding includes that, and its first barriers aren't those of the whole molecule. Whether a search finds such a form is partly chance, and can make similar precursors' binding differ by over 2 eV. The precursor's carbon has no sink in the model's main runs, so any that stays shuts the face, and limits the growth by assumption. A lack of deposition by the precursor alone, or a window's upper end, is therefore no sign that it's stable. In the other limit, if its carbon can also become graphite with no barrier, which may be too easy, the precursor alone first goes on depositing at 375 °C in rev-vdW-DF2. Only bare C atoms and chains become graphite, so any other fragments can jam the face, and delay that by over 100 K.", "rev-vdW-DF2": 773.0, "r²SCAN+rVV10": 823.0, "optB88-vdW": 798.0, "RPBE": 748.0}], "agreement": {"margin": 25.0, "all methods but RPBE": {"on_each_member's_sign": {"agree": 3, "disagree": 0}, "on_each_pair's_order": {"agree": 3, "disagree": 0}}, "all methods": {"on_each_member's_sign": {"agree": 3, "disagree": 0}, "on_each_pair's_order": {"agree": 3, "disagree": 0}}, "optB88-vdW against rev-vdW-DF2": {"on_each_member's_sign": {"agree": 3, "disagree": 0}, "on_each_pair's_order": {"agree": 3, "disagree": 0}, "mean_difference": 8.33, "mean_absolute_difference_as_percent_of_the_mean_size": 1.2, "mean_absolute_difference_in_changes_between_members_as_percent_of_their_mean_size": 8.3}, "r²SCAN+rVV10 against rev-vdW-DF2": {"on_each_member's_sign": {"agree": 2, "disagree": 0}, "on_each_pair's_order": {"agree": 1, "disagree": 0}, "mean_difference": 62.5, "mean_absolute_difference_as_percent_of_the_mean_size": 7.7, "mean_absolute_difference_in_changes_between_members_as_percent_of_their_mean_size": 33.3}, "RPBE against rev-vdW-DF2": {"on_each_member's_sign": {"agree": 2, "disagree": 0}, "on_each_pair's_order": {"agree": 1, "disagree": 0}, "mean_difference": 0.0, "mean_absolute_difference_as_percent_of_the_mean_size": 3.1, "mean_absolute_difference_in_changes_between_members_as_percent_of_their_mean_size": 66.7}}}, {"quantity": "the lowest temperature at which one dose of the precursor by itself leaves a C atom a nm² in broken ligands, in K", "methods_and_checks": ["Our own mean-field simulations of thermal ALD on one face of the film, every 25 °C from 50 to 650 °C, with rate constants from plane-wave DFT: rev-vdW-DF2's structures and vibrations, and each functional's single points. Doses are 10 Pa of the precursor for 2 s and 100 Pa of each co-reactant for 10 s. optB88-vdW is close kin to rev-vdW-DF2, and RPBE has no dispersion, which can give a molecule a false barrier to landing. The model has only the film's own surface and buries free carbon only where a quantity says so, so it can miss the decomposition that ends a real window. It assumes that by-products never return, so that an uphill cycle can run, that a dose of Si or B limits itself, and that just one layer of a compound film can react in a cycle, and mixes freely. It also assumes that H and a co-reactant's own species don't crowd the precursor's, though in DFT's layers they do. Many windows rest on that, so a note gives rev-vdW-DF2's value with shared crowding where it differs. Each cycle has its own list of steps, whose choice can change a carbon-bearing precursor's growth hundreds of times, and decide whether there is any. A full layer can jam, since a step's products need their whole size in it, which can give a false lack of growth. Growth can be very sensitive to those sizes: making one residue 7% smaller cut one cycle's a hundredfold, and giving fragments that differ only in H their own sizes, in place of one, moved some onsets by over 200 K, in several functionals alike. Growth counts as the film's where it's near its composition, the precursor doesn't go on depositing with its residues, and no one foreign solid stays favoured, with over one atom a nm² of its foreign elements on the face, through all the doses (in unlimited growth, the precursor's) of the last cycle, or of most of the last ones where they swing. One usually is after some dose, so a real film may be impure. Growth doesn't count as self-limited where a longer dose of the precursor, or of a co-reactant with Al or Zn, was found to raise the deposit steeply, to several layers. All four functionals put every checked deposition from a halide, a carbonyl or RuO4 too far uphill, by about half of its enthalpy's mean size, so a lack of growth, or etching, may be false even where they agree. This model missed our pass mark against published processes (70% of each outcome right, and temperatures within 50 K, better than guessing their median and 75% in order). So did an earlier version, whose cases guided its changes. It ran at its own doses, on flat faces, and is fitted to no case, but wasn't built blind to any. Growth counted, self-limited or not, at any temperature that the paper tried, unless one foreign solid stayed favoured. The figures are rev-vdW-DF2's. Its new cases are too few for a pass. Of 6 processes that grew the metal, it grew it in 3, but all of those are just old cases with one more dose. In 6 that grew an oxide or a nitride, it grew no metal, but nothing else either. For 7 precursors, its temperatures of decomposition were a mean 219 K from the published ones (42% of the absolute temperature; +162 K with its sign), or 120 K (23%; +40 K) if their carbon can become graphite, against 85 K for guessing their median. Many of the published ones are only upper bounds, and one is disputed. On the old cases, which are no test of the changes, it grew the metal in 19 of the 24 that did (RPBE in 4, and rev-vdW-DF2 in 2 if every adsorbate crowds every other), and wrongly in 3 of the 11 that didn't. It was off by 78 K (16%; +58 K) in 18 lowest reported temperatures of growth, against 47 K for guessing, and by 267 K (50%; +255 K) in 8 of decomposition, or 126 K (24%; +37 K) with graphite, against 86 K. Temperatures outside 50 to 650 °C count as those ends, and without graphite 9 of the 15 precursors didn't decompose below 650 °C. Most of the processes that grew the metal burn the ligands of Ru, Rh or Ir, and none confirms the model's growth from a chloride, or of a silicide or an aluminide. The model also missed our pass mark on published processes for Co, Cu, Ni, Pt, W and four nitrides, with no silicide or aluminide among them. They were listed beforehand, but the model was then changed after runs on closely related cycles, and a few weren't calculated. In rev-vdW-DF2 it grew the metal in 13 of 15 that did (7 if every adsorbate crowds every other, and 4 in RPBE), though two of those were only a Cu precursor's own decomposition. The count stayed at 13 until more of nitrogen's steps were added, which made it 14, but that came after these results had been seen, so the gain is no test. It grew the metal in just 2 of 12 more that had been set aside as poorer tests. It grew a conducting nitride in 2 of 10 that did, and only from 450 °C. Of 28 that gave an oxide, another nitride or nothing, it wrongly grew the conductor in 11 (4 with that crowding), and nothing in 14. With O₂ or O₃ as the only co-reactant, all 12 processes of Co, Cu, Ni and W really gave oxides, but it gave the metal in 7. It was off by a mean 122 K (23% of the absolute temperature; +89 K with its sign) in 11 lowest reported temperatures of growth, most of all on the nitrides, against 79 K for guessing their median. In 11 temperatures of decomposition, many only bounds and none on Cu or Ni, it was off by 264 K (51%; +264 K), or 135 K (26%; +84 K) with graphite, against 66 K. Those figures count as 650 °C the 2 that didn't grow below that, and the 7 that didn't decompose (1 with graphite)."], "members": [{"member": "NiAl(100)", "note": "Perhaps lower in rev-vdW-DF2, r²SCAN+rVV10, optB88-vdW and RPBE. With shared crowding, 373 K. Any metal from the precursor by itself grows at this compound face's rates, though it would soon cover the face, so such growth may be false. The precursor's carbon has no sink in the model's main runs, so any that stays shuts the face, and limits the growth by assumption. A lack of deposition by the precursor alone, or a window's upper end, is therefore no sign that it's stable. In the other limit, if its carbon can also become graphite with no barrier, which may be too easy, the precursor alone first goes on depositing at 575 °C in rev-vdW-DF2. Only bare C atoms and chains become graphite, so any other fragments can jam the face, and delay that by over 100 K.", "rev-vdW-DF2": 323.0, "r²SCAN+rVV10": 323.0, "optB88-vdW": 323.0, "RPBE": 323.0}, {"member": "NiAl(110)", "note": "None up to 923 K in RPBE. Perhaps lower in rev-vdW-DF2, r²SCAN+rVV10 and optB88-vdW. Any metal from the precursor by itself grows at this compound face's rates, though it would soon cover the face, so such growth may be false. The precursor's carbon has no sink in the model's main runs, so any that stays shuts the face, and limits the growth by assumption. A lack of deposition by the precursor alone, or a window's upper end, is therefore no sign that it's stable. In the other limit, if its carbon can also become graphite with no barrier, which may be too easy, the precursor alone first goes on depositing at 150 °C in rev-vdW-DF2. Only bare C atoms and chains become graphite, so any other fragments can jam the face, and delay that by over 100 K.", "rev-vdW-DF2": 323.0, "r²SCAN+rVV10": 323.0, "optB88-vdW": 323.0}, {"member": "Ni₂Al₃(10-11)", "note": "Perhaps lower in rev-vdW-DF2, r²SCAN+rVV10 and optB88-vdW. Any metal from the precursor by itself grows at this compound face's rates, though it would soon cover the face, so such growth may be false. As the precursor lands, a ligand already lets go of much of its hold on the metal, so its binding includes that, and its first barriers aren't those of the whole molecule. Whether a search finds such a form is partly chance, and can make similar precursors' binding differ by over 2 eV. The precursor's carbon has no sink in the model's main runs, so any that stays shuts the face, and limits the growth by assumption. A lack of deposition by the precursor alone, or a window's upper end, is therefore no sign that it's stable. In the other limit, if its carbon can also become graphite with no barrier, which may be too easy, the precursor alone first goes on depositing at 375 °C in rev-vdW-DF2. Only bare C atoms and chains become graphite, so any other fragments can jam the face, and delay that by over 100 K.", "rev-vdW-DF2": 323.0, "r²SCAN+rVV10": 323.0, "optB88-vdW": 323.0, "RPBE": 373.0}], "agreement": {"margin": 25.0, "all methods but RPBE": {"on_each_member's_sign": {"agree": 3, "disagree": 0}, "on_each_pair's_order": {"agree": 0, "disagree": 0, "too_close_to_tell": 3}}, "all methods": {"on_each_member's_sign": {"agree": 3, "disagree": 0}, "on_each_pair's_order": {"agree": 0, "disagree": 0, "too_close_to_tell": 3}}, "r²SCAN+rVV10 against rev-vdW-DF2": {"on_each_member's_sign": {"agree": 3, "disagree": 0}, "on_each_pair's_order": {"agree": 0, "disagree": 0, "too_close_to_tell": 3}, "mean_difference": 0.0, "mean_absolute_difference_as_percent_of_the_mean_size": 0.0, "mean_absolute_difference_in_changes_between_members_as_percent_of_their_mean_size": null}, "optB88-vdW against rev-vdW-DF2": {"on_each_member's_sign": {"agree": 3, "disagree": 0}, "on_each_pair's_order": {"agree": 0, "disagree": 0, "too_close_to_tell": 3}, "mean_difference": 0.0, "mean_absolute_difference_as_percent_of_the_mean_size": 0.0, "mean_absolute_difference_in_changes_between_members_as_percent_of_their_mean_size": null}, "RPBE against rev-vdW-DF2": {"on_each_member's_sign": {"agree": 2, "disagree": 0}, "on_each_pair's_order": {"agree": 0, "disagree": 0, "too_close_to_tell": 1}, "mean_difference": 25.0, "mean_absolute_difference_as_percent_of_the_mean_size": 7.7, "mean_absolute_difference_in_changes_between_members_as_percent_of_their_mean_size": null}}}, {"quantity": "the lowest temperature at which the precursor by itself goes on depositing if its carbon can also become graphite with no barrier, in K", "methods_and_checks": ["Our own mean-field simulations of thermal ALD on one face of the film, every 25 °C from 50 to 650 °C, with rate constants from plane-wave DFT: rev-vdW-DF2's structures and vibrations, and each functional's single points. Doses are 10 Pa of the precursor for 2 s and 100 Pa of each co-reactant for 10 s. optB88-vdW is close kin to rev-vdW-DF2, and RPBE has no dispersion, which can give a molecule a false barrier to landing. The model has only the film's own surface and buries free carbon only where a quantity says so, so it can miss the decomposition that ends a real window. It assumes that by-products never return, so that an uphill cycle can run, that a dose of Si or B limits itself, and that just one layer of a compound film can react in a cycle, and mixes freely. It also assumes that H and a co-reactant's own species don't crowd the precursor's, though in DFT's layers they do. Many windows rest on that, so a note gives rev-vdW-DF2's value with shared crowding where it differs. Each cycle has its own list of steps, whose choice can change a carbon-bearing precursor's growth hundreds of times, and decide whether there is any. A full layer can jam, since a step's products need their whole size in it, which can give a false lack of growth. Growth can be very sensitive to those sizes: making one residue 7% smaller cut one cycle's a hundredfold, and giving fragments that differ only in H their own sizes, in place of one, moved some onsets by over 200 K, in several functionals alike. Growth counts as the film's where it's near its composition, the precursor doesn't go on depositing with its residues, and no one foreign solid stays favoured, with over one atom a nm² of its foreign elements on the face, through all the doses (in unlimited growth, the precursor's) of the last cycle, or of most of the last ones where they swing. One usually is after some dose, so a real film may be impure. Growth doesn't count as self-limited where a longer dose of the precursor, or of a co-reactant with Al or Zn, was found to raise the deposit steeply, to several layers. All four functionals put every checked deposition from a halide, a carbonyl or RuO4 too far uphill, by about half of its enthalpy's mean size, so a lack of growth, or etching, may be false even where they agree. This model missed our pass mark against published processes (70% of each outcome right, and temperatures within 50 K, better than guessing their median and 75% in order). So did an earlier version, whose cases guided its changes. It ran at its own doses, on flat faces, and is fitted to no case, but wasn't built blind to any. Growth counted, self-limited or not, at any temperature that the paper tried, unless one foreign solid stayed favoured. The figures are rev-vdW-DF2's. Its new cases are too few for a pass. Of 6 processes that grew the metal, it grew it in 3, but all of those are just old cases with one more dose. In 6 that grew an oxide or a nitride, it grew no metal, but nothing else either. For 7 precursors, its temperatures of decomposition were a mean 219 K from the published ones (42% of the absolute temperature; +162 K with its sign), or 120 K (23%; +40 K) if their carbon can become graphite, against 85 K for guessing their median. Many of the published ones are only upper bounds, and one is disputed. On the old cases, which are no test of the changes, it grew the metal in 19 of the 24 that did (RPBE in 4, and rev-vdW-DF2 in 2 if every adsorbate crowds every other), and wrongly in 3 of the 11 that didn't. It was off by 78 K (16%; +58 K) in 18 lowest reported temperatures of growth, against 47 K for guessing, and by 267 K (50%; +255 K) in 8 of decomposition, or 126 K (24%; +37 K) with graphite, against 86 K. Temperatures outside 50 to 650 °C count as those ends, and without graphite 9 of the 15 precursors didn't decompose below 650 °C. Most of the processes that grew the metal burn the ligands of Ru, Rh or Ir, and none confirms the model's growth from a chloride, or of a silicide or an aluminide. The model also missed our pass mark on published processes for Co, Cu, Ni, Pt, W and four nitrides, with no silicide or aluminide among them. They were listed beforehand, but the model was then changed after runs on closely related cycles, and a few weren't calculated. In rev-vdW-DF2 it grew the metal in 13 of 15 that did (7 if every adsorbate crowds every other, and 4 in RPBE), though two of those were only a Cu precursor's own decomposition. The count stayed at 13 until more of nitrogen's steps were added, which made it 14, but that came after these results had been seen, so the gain is no test. It grew the metal in just 2 of 12 more that had been set aside as poorer tests. It grew a conducting nitride in 2 of 10 that did, and only from 450 °C. Of 28 that gave an oxide, another nitride or nothing, it wrongly grew the conductor in 11 (4 with that crowding), and nothing in 14. With O₂ or O₃ as the only co-reactant, all 12 processes of Co, Cu, Ni and W really gave oxides, but it gave the metal in 7. It was off by a mean 122 K (23% of the absolute temperature; +89 K with its sign) in 11 lowest reported temperatures of growth, most of all on the nitrides, against 79 K for guessing their median. In 11 temperatures of decomposition, many only bounds and none on Cu or Ni, it was off by 264 K (51%; +264 K), or 135 K (26%; +84 K) with graphite, against 66 K. Those figures count as 650 °C the 2 that didn't grow below that, and the 7 that didn't decompose (1 with graphite)."], "members": [{"member": "NiAl(100)", "note": "With shared crowding, 823 K. Any metal from the precursor by itself grows at this compound face's rates, though it would soon cover the face, so such growth may be false. The precursor's carbon has no sink in the model's main runs, so any that stays shuts the face, and limits the growth by assumption. A lack of deposition by the precursor alone, or a window's upper end, is therefore no sign that it's stable. In the other limit, if its carbon can also become graphite with no barrier, which may be too easy, the precursor alone first goes on depositing at 575 °C in rev-vdW-DF2. Only bare C atoms and chains become graphite, so any other fragments can jam the face, and delay that by over 100 K.", "rev-vdW-DF2": 848.0, "r²SCAN+rVV10": 923.0, "optB88-vdW": 848.0, "RPBE": 873.0}, {"member": "NiAl(110)", "note": "No temperature can be given in RPBE. With shared crowding, 448 K. Any metal from the precursor by itself grows at this compound face's rates, though it would soon cover the face, so such growth may be false. The precursor's carbon has no sink in the model's main runs, so any that stays shuts the face, and limits the growth by assumption. A lack of deposition by the precursor alone, or a window's upper end, is therefore no sign that it's stable. In the other limit, if its carbon can also become graphite with no barrier, which may be too easy, the precursor alone first goes on depositing at 150 °C in rev-vdW-DF2. Only bare C atoms and chains become graphite, so any other fragments can jam the face, and delay that by over 100 K.", "rev-vdW-DF2": 423.0, "r²SCAN+rVV10": 423.0, "optB88-vdW": 448.0}, {"member": "Ni₂Al₃(10-11)", "note": "Any metal from the precursor by itself grows at this compound face's rates, though it would soon cover the face, so such growth may be false. As the precursor lands, a ligand already lets go of much of its hold on the metal, so its binding includes that, and its first barriers aren't those of the whole molecule. Whether a search finds such a form is partly chance, and can make similar precursors' binding differ by over 2 eV. The precursor's carbon has no sink in the model's main runs, so any that stays shuts the face, and limits the growth by assumption. A lack of deposition by the precursor alone, or a window's upper end, is therefore no sign that it's stable. In the other limit, if its carbon can also become graphite with no barrier, which may be too easy, the precursor alone first goes on depositing at 375 °C in rev-vdW-DF2. Only bare C atoms and chains become graphite, so any other fragments can jam the face, and delay that by over 100 K.", "rev-vdW-DF2": 648.0, "r²SCAN+rVV10": 698.0, "optB88-vdW": 673.0, "RPBE": 673.0}], "agreement": {"margin": 25.0, "all methods but RPBE": {"on_each_member's_sign": {"agree": 3, "disagree": 0}, "on_each_pair's_order": {"agree": 3, "disagree": 0}}, "all methods": {"on_each_member's_sign": {"agree": 3, "disagree": 0}, "on_each_pair's_order": {"agree": 3, "disagree": 0}}, "r²SCAN+rVV10 against rev-vdW-DF2": {"on_each_member's_sign": {"agree": 3, "disagree": 0}, "on_each_pair's_order": {"agree": 3, "disagree": 0}, "mean_difference": 41.7, "mean_absolute_difference_as_percent_of_the_mean_size": 6.5, "mean_absolute_difference_in_changes_between_members_as_percent_of_their_mean_size": 17.6}, "optB88-vdW against rev-vdW-DF2": {"on_each_member's_sign": {"agree": 3, "disagree": 0}, "on_each_pair's_order": {"agree": 3, "disagree": 0}, "mean_difference": 16.7, "mean_absolute_difference_as_percent_of_the_mean_size": 2.6, "mean_absolute_difference_in_changes_between_members_as_percent_of_their_mean_size": 5.9}, "RPBE against rev-vdW-DF2": {"on_each_member's_sign": {"agree": 2, "disagree": 0}, "on_each_pair's_order": {"agree": 1, "disagree": 0}, "mean_difference": 25.0, "mean_absolute_difference_as_percent_of_the_mean_size": 3.3, "mean_absolute_difference_in_changes_between_members_as_percent_of_their_mean_size": 0.0}}}, {"quantity": "the width of the film's window of self-limited growth up to 400 °C, in K (25 for each temperature in it)", "methods_and_checks": ["Our own mean-field simulations of thermal ALD on one face of the film, every 25 °C from 50 to 650 °C, with rate constants from plane-wave DFT: rev-vdW-DF2's structures and vibrations, and each functional's single points. Doses are 10 Pa of the precursor for 2 s and 100 Pa of each co-reactant for 10 s. optB88-vdW is close kin to rev-vdW-DF2, and RPBE has no dispersion, which can give a molecule a false barrier to landing. The model has only the film's own surface and buries free carbon only where a quantity says so, so it can miss the decomposition that ends a real window. It assumes that by-products never return, so that an uphill cycle can run, that a dose of Si or B limits itself, and that just one layer of a compound film can react in a cycle, and mixes freely. It also assumes that H and a co-reactant's own species don't crowd the precursor's, though in DFT's layers they do. Many windows rest on that, so a note gives rev-vdW-DF2's value with shared crowding where it differs. Each cycle has its own list of steps, whose choice can change a carbon-bearing precursor's growth hundreds of times, and decide whether there is any. A full layer can jam, since a step's products need their whole size in it, which can give a false lack of growth. Growth can be very sensitive to those sizes: making one residue 7% smaller cut one cycle's a hundredfold, and giving fragments that differ only in H their own sizes, in place of one, moved some onsets by over 200 K, in several functionals alike. Growth counts as the film's where it's near its composition, the precursor doesn't go on depositing with its residues, and no one foreign solid stays favoured, with over one atom a nm² of its foreign elements on the face, through all the doses (in unlimited growth, the precursor's) of the last cycle, or of most of the last ones where they swing. One usually is after some dose, so a real film may be impure. Growth doesn't count as self-limited where a longer dose of the precursor, or of a co-reactant with Al or Zn, was found to raise the deposit steeply, to several layers. All four functionals put every checked deposition from a halide, a carbonyl or RuO4 too far uphill, by about half of its enthalpy's mean size, so a lack of growth, or etching, may be false even where they agree. This model missed our pass mark against published processes (70% of each outcome right, and temperatures within 50 K, better than guessing their median and 75% in order). So did an earlier version, whose cases guided its changes. It ran at its own doses, on flat faces, and is fitted to no case, but wasn't built blind to any. Growth counted, self-limited or not, at any temperature that the paper tried, unless one foreign solid stayed favoured. The figures are rev-vdW-DF2's. Its new cases are too few for a pass. Of 6 processes that grew the metal, it grew it in 3, but all of those are just old cases with one more dose. In 6 that grew an oxide or a nitride, it grew no metal, but nothing else either. For 7 precursors, its temperatures of decomposition were a mean 219 K from the published ones (42% of the absolute temperature; +162 K with its sign), or 120 K (23%; +40 K) if their carbon can become graphite, against 85 K for guessing their median. Many of the published ones are only upper bounds, and one is disputed. On the old cases, which are no test of the changes, it grew the metal in 19 of the 24 that did (RPBE in 4, and rev-vdW-DF2 in 2 if every adsorbate crowds every other), and wrongly in 3 of the 11 that didn't. It was off by 78 K (16%; +58 K) in 18 lowest reported temperatures of growth, against 47 K for guessing, and by 267 K (50%; +255 K) in 8 of decomposition, or 126 K (24%; +37 K) with graphite, against 86 K. Temperatures outside 50 to 650 °C count as those ends, and without graphite 9 of the 15 precursors didn't decompose below 650 °C. Most of the processes that grew the metal burn the ligands of Ru, Rh or Ir, and none confirms the model's growth from a chloride, or of a silicide or an aluminide. The model also missed our pass mark on published processes for Co, Cu, Ni, Pt, W and four nitrides, with no silicide or aluminide among them. They were listed beforehand, but the model was then changed after runs on closely related cycles, and a few weren't calculated. In rev-vdW-DF2 it grew the metal in 13 of 15 that did (7 if every adsorbate crowds every other, and 4 in RPBE), though two of those were only a Cu precursor's own decomposition. The count stayed at 13 until more of nitrogen's steps were added, which made it 14, but that came after these results had been seen, so the gain is no test. It grew the metal in just 2 of 12 more that had been set aside as poorer tests. It grew a conducting nitride in 2 of 10 that did, and only from 450 °C. Of 28 that gave an oxide, another nitride or nothing, it wrongly grew the conductor in 11 (4 with that crowding), and nothing in 14. With O₂ or O₃ as the only co-reactant, all 12 processes of Co, Cu, Ni and W really gave oxides, but it gave the metal in 7. It was off by a mean 122 K (23% of the absolute temperature; +89 K with its sign) in 11 lowest reported temperatures of growth, most of all on the nitrides, against 79 K for guessing their median. In 11 temperatures of decomposition, many only bounds and none on Cu or Ni, it was off by 264 K (51%; +264 K), or 135 K (26%; +84 K) with graphite, against 66 K. Those figures count as 650 °C the 2 that didn't grow below that, and the 7 that didn't decompose (1 with graphite)."], "members": [{"member": "NiAl(100)", "note": "Any metal from the precursor by itself grows at this compound face's rates, though it would soon cover the face, so such growth may be false. The precursor's carbon has no sink in the model's main runs, so any that stays shuts the face, and limits the growth by assumption. A lack of deposition by the precursor alone, or a window's upper end, is therefore no sign that it's stable. In the other limit, if its carbon can also become graphite with no barrier, which may be too easy, the precursor alone first goes on depositing at 575 °C in rev-vdW-DF2. Only bare C atoms and chains become graphite, so any other fragments can jam the face, and delay that by over 100 K.", "rev-vdW-DF2": 0.0, "r²SCAN+rVV10": 0.0, "optB88-vdW": 0.0, "RPBE": 0.0}, {"member": "NiAl(110)", "note": "Any metal from the precursor by itself grows at this compound face's rates, though it would soon cover the face, so such growth may be false. The precursor's carbon has no sink in the model's main runs, so any that stays shuts the face, and limits the growth by assumption. A lack of deposition by the precursor alone, or a window's upper end, is therefore no sign that it's stable. In the other limit, if its carbon can also become graphite with no barrier, which may be too easy, the precursor alone first goes on depositing at 150 °C in rev-vdW-DF2. Only bare C atoms and chains become graphite, so any other fragments can jam the face, and delay that by over 100 K. In rev-vdW-DF2 at 325 and 400 °C a dose converts or removes nearly all of the main solid in the one layer within reach, so with a deeper reach it might go on.", "rev-vdW-DF2": 0.0, "r²SCAN+rVV10": 0.0, "optB88-vdW": 0.0, "RPBE": 0.0}, {"member": "Ni₂Al₃(10-11)", "note": "Any metal from the precursor by itself grows at this compound face's rates, though it would soon cover the face, so such growth may be false. As the precursor lands, a ligand already lets go of much of its hold on the metal, so its binding includes that, and its first barriers aren't those of the whole molecule. Whether a search finds such a form is partly chance, and can make similar precursors' binding differ by over 2 eV. The precursor's carbon has no sink in the model's main runs, so any that stays shuts the face, and limits the growth by assumption. A lack of deposition by the precursor alone, or a window's upper end, is therefore no sign that it's stable. In the other limit, if its carbon can also become graphite with no barrier, which may be too easy, the precursor alone first goes on depositing at 375 °C in rev-vdW-DF2. Only bare C atoms and chains become graphite, so any other fragments can jam the face, and delay that by over 100 K. In rev-vdW-DF2 at 325 to 350 °C a dose converts or removes nearly all of the main solid in the one layer within reach, so with a deeper reach it might go on.", "rev-vdW-DF2": 0.0, "r²SCAN+rVV10": 0.0, "optB88-vdW": 0.0, "RPBE": 0.0}], "agreement": {"margin": 25.0, "all methods but RPBE": {"on_each_member's_sign": {"agree": 0, "disagree": 0, "too_close_to_tell": 3}, "on_each_pair's_order": {"agree": 0, "disagree": 0, "too_close_to_tell": 3}}, "all methods": {"on_each_member's_sign": {"agree": 0, "disagree": 0, "too_close_to_tell": 3}, "on_each_pair's_order": {"agree": 0, "disagree": 0, "too_close_to_tell": 3}}, "r²SCAN+rVV10 against rev-vdW-DF2": {"on_each_member's_sign": {"agree": 0, "disagree": 0, "too_close_to_tell": 3}, "on_each_pair's_order": {"agree": 0, "disagree": 0, "too_close_to_tell": 3}, "mean_difference": 0.0, "mean_absolute_difference_as_percent_of_the_mean_size": null, "mean_absolute_difference_in_changes_between_members_as_percent_of_their_mean_size": null}, "optB88-vdW against rev-vdW-DF2": {"on_each_member's_sign": {"agree": 0, "disagree": 0, "too_close_to_tell": 3}, "on_each_pair's_order": {"agree": 0, "disagree": 0, "too_close_to_tell": 3}, "mean_difference": 0.0, "mean_absolute_difference_as_percent_of_the_mean_size": null, "mean_absolute_difference_in_changes_between_members_as_percent_of_their_mean_size": null}, "RPBE against rev-vdW-DF2": {"on_each_member's_sign": {"agree": 0, "disagree": 0, "too_close_to_tell": 3}, "on_each_pair's_order": {"agree": 0, "disagree": 0, "too_close_to_tell": 3}, "mean_difference": 0.0, "mean_absolute_difference_as_percent_of_the_mean_size": null, "mean_absolute_difference_in_changes_between_members_as_percent_of_their_mean_size": null}}}]}